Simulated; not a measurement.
{"formula": "FrRb2Ag3As2", "space_group": "R-3m", "property": "effective masses", "method": {"name": "r²SCAN+rVV10 without spin–orbit coupling or phonons, as the bare bands' conductivity masses, averaged over each edge's carriers at 300 K", "program": "The DFT code and BoltzTraP2 26.3.1", "known_error": "In our tests against HSE06 with spin–orbit coupling, r²SCAN's mean masses were 8% off for the electrons of 12 semiconductors and 13% off for the holes of nine, which were mostly too light."}, "notes": ["A carrier's mass is the harmonic mean over directions.", "The distance to the next band is the least at one k-point, among the states within 0.1 eV of the edge.", "Spin–orbit coupling on its heavy atoms can change the masses markedly.", "Spin–orbit coupling splits a degenerate valence top, and can make the holes' density-of-states mass lighter.", "Coordinates of k are in the reciprocal axes of the conventional cell.", "The remaining notes are on the crystal's structure and ground state.", "Nearly all the compounds of Fr from which the hull is built are copies of like elements' compounds, so a missing competing phase is likelier than usual.", "The gap in r²SCAN+rVV10 is typically 20 to 30% too narrow, by our tests."], "caution": "Some of these results are doubtful; see the notes after them.", "values": {"electron_mass_mₑ": 0.31, "electron_masses_by_direction_mₑ": {"in the ab plane": 0.26, "along c": 0.48}, "electron_density_of_states_mass_mₑ": 0.3, "effective_density_of_conduction_states_at_300_K_per_cm3": 4.2e+18, "conduction_bottom_at": "zone-boundary point k = (0, 0, 1.5)", "distance_to_the_next_conduction_band_eV": 0.68, "hole_mass_mₑ": 0.94, "hole_masses_by_direction_mₑ": {"in the ab plane": 0.99, "along c": 0.85}, "hole_density_of_states_mass_mₑ": 2.8, "effective_density_of_valence_states_at_300_K_per_cm3": 1.2e+20, "valence_top_at": "zone-boundary point k = (0, 0, 1.5)", "distance_to_the_next_valence_band_eV": 0.0}, "structure": {"cell": {"a": 6.183, "c": 21.893}, "sites": [["Fr", "3a", 0, 0, 0], ["Rb", "6c", 0, 0, 0.4097], ["Ag", "9d", 0.5, 0, 0.5], ["As", "6c", 0, 0, 0.2495]], "relaxed_in": "r²SCAN+rVV10", "starting_structure": "a guess, made by putting other elements into another crystal's structure, with its cell estimated from like compounds, by learned potentials and a fit to DFT's volumes"}, "ground_state": {"method": "r²SCAN+rVV10", "program": "dft", "energy_above_hull_meV_per_atom": 0, "magnetic_order": "none"}, "notes_on_the_results": {"notes": ["Two bands meet at the valence top, to within 5 meV.", "HSE06 puts the valence top near k = (0.13, 0.44, 1), so the holes' masses may differ from these."]}, "run_times": {"this_property": ["r²SCAN+rVV10 single point with band energies (8 atoms, 50 k-points, bands at 32 k-points): 25 s on 4 vCPUs (AMD EPYC).", "r²SCAN+rVV10 single point with band energies, 5 runs (8 atoms, 50 k-points): from 7 s (bands at 89 k-points) to 24 s (bands at 320 k-points) on 16 vCPUs (AMD EPYC), summing to 83 s.", "BoltzTraP2, band interpolation and Boltzmann transport (8 atoms, 4 bands, 552 irreducible k-points): 12 s on 4 vCPUs (AMD EPYC).", "Together these used 25 vCPU-minutes."]}}